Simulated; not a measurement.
{"formula": "Ca3La2Ir3O14", "space_group": "C2/m", "property": "orbital make-up of the electronic states", "method": {"name": "r²SCAN, with Löwdin's projections of the states", "program": "our DFT code", "known_error": "In our tests on 61 crystals, our DFT code and VASP agreed within 0.05 eV on a centre and 1 point on a share nine times in ten, but another choice of orbitals often changes a share by 10 to 60% of itself, and typically moves a centre by 0.1 eV, or by 0.3 for an early metal's d and 0.7 for a metal's p."}, "notes": ["Our DFT code projects the states on free atoms' orbitals, made orthogonal by Löwdin's method, and our own script averages over energy, so counts and shares are approximate.", "A shell's centre is the mean energy of the middle 80% of its filled states, over all its element's atoms, and its marks are the means around their 10% and 90% points. Its count includes its share of the bonds, so a formally empty shell has one too.", "What a shell has below the lowest energy that is counted, as in the 2s bands of N, O and F, is left out, so its count can be short.", "Energies are from the Fermi level, and states are counted down to −12 eV. A shell may have gaps between its marks, so its centre is a mean and needn't be a level. Weight in a distant band can pull a mark far out, and the centre too.", "Densities of states are of both spins, and are converged to about 5%, except beside narrow peaks and in dips. Those at the Fermi level are averaged over about 0.1 eV, so beside a steep edge they take in its tail.", "The rest of the states lies in shells that aren't named, such as most elements' outer s, or in no orbital, as between the atoms. Most metals' empty p shells aren't projected on, so their neighbours' counts and shares take in part of that weight.", "The empty d shell of Ca is projected on for the shares, and not for the counts.", "The d shells of Ca and La are wide enough to take in part of the neighbours' states, so their weight in the filled states and at the Fermi level can be too high.", "The f shell of La is empty in the free atom, so its count is mixed in from other states, and its weight in the filled states and at the Fermi level depends much on the projection.", "These states are calculated without spin–orbit coupling, which would split Ir 5d.", "The remaining notes are on the crystal's structure and ground state.", "Without a U, r²SCAN can turn an insulating oxide or halide with moments into a metal.", "The magnetic orders were compared without spin–orbit coupling, which is strong on Ir, and can change which is lowest.", "r²SCAN can give a metal moments that are too large, or that the real one lacks, and can choose the wrong order."], "structure": {"cell": {"a": 12.807, "b": 7.485, "c": 7.398, "beta": 124.96}, "sites": [["Ca", "2a", 0, 0, 0], ["Ca", "2b", 0, 0.5, 0], ["Ca", "2c", 0, 0, 0.5], ["La", "4e", 0.25, 0.25, 0], ["Ir", "2d", 0, 0.5, 0.5], ["Ir", "4f", 0.25, 0.25, 0.5], ["O", "4i", 0.1204, 0, 0.8661], ["O", "4i", 0.1939, 0, 0.4701], ["O", "4i", 0.4082, 0, 0.1854], ["O", "8j", 0.1126, 0.2959, 0.542], ["O", "8j", 0.1365, 0.2671, 0.1882]], "relaxed_in": "r²SCAN", "starting_structure": "a guess, made by putting other elements into another crystal's structure, and relaxing or resizing it with learned potentials"}, "values": {"filled_shells": {"La 5d": {"electrons_per_atom": 1.1, "centre_eV": -3.07, "lower_mark_eV": -5.8, "upper_mark_eV": -1.4}, "La 4f": {"electrons_per_atom": 0.2, "centre_eV": -1.86, "lower_mark_eV": -4.1, "upper_mark_eV": -0.8}, "Ir 5d": {"electrons_per_atom": 6.2, "centre_eV": -4.55, "lower_mark_eV": -7.2, "upper_mark_eV": -0.5}, "O 2p": {"electrons_per_atom": 4.9, "centre_eV": -3.16, "lower_mark_eV": -6.4, "upper_mark_eV": -1.1}}, "states_at_the_fermi_level_per_eV_per_atom": 0.074, "mean_states_per_eV_per_atom_in_ranges_from_the_fermi_level": {"−1.5 to 0 eV": 0.49, "−0.3 to 0 eV": 0.19, "0 to 0.3 eV": 0.15, "0 to 1.5 eV": 0.21}, "shares_at_the_fermi_level_percent": {"Ir 5d": 52, "O 2p": 42, "Ca 3d": 1, "the rest": 4}, "states_at_the_fermi_level_per_eV_per_atom_of_its_element": {"Ca 3d": 0.007, "La 5d": 0.002, "La 4f": 0.001, "Ir 5d": 0.28, "O 2p": 0.049}}, "ground_state": {"method": "r²SCAN", "program": "our DFT code", "energy_above_hull_meV_per_atom": 0, "magnetic_order": "antiferromagnetic"}, "notes_on_the_results": {"notes": ["Within 1.5 eV of the Fermi level the density of states, per eV and atom and averaged over about 0.1 eV, is highest (0.75) at −0.55 eV. Within 1.5 eV of the Fermi level it is lowest (0.008) at the upper end of that range.", "The remaining notes are on the crystal's structure and ground state.", "Spin–orbit coupling takes the ground state's density of states at the Fermi level from 0.07 to 0.17 per eV per atom."]}, "run_times": {"this_property": ["Our DFT code, r²SCAN single point with density of states, 2 runs (44 atoms, 6×6×6 k-mesh, 11×11×11 k-mesh for the density of states, spin-polarised): 18 min each on 16 vCPUs (AMD EPYC).", "Of these, the runs added for the analysis of the shells (methods run: r²SCAN) used 4.7 vCPU-hours.", "Of these, the runs added for the analysis of the Fermi level (methods run: r²SCAN) used 4.7 vCPU-hours.", "A calculation may also rest on runs that weren't added for it."]}}